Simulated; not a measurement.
{"subject": "Diffusion of Ti in place of Al, with one Al vacancy, along the Σ3 (111)[1-10] symmetric tilt boundary of IrAl (CsCl type)", "series": ["Vacancies, alone or with a guest, diffusing along the Σ3 (111)[1-10] symmetric tilt boundary of IrAl (CsCl type), in which the moving element changes", "Diffusion of Ti in place of Al, with one Al vacancy, along grain boundaries of IrAl (CsCl type), in which the boundary changes"], "method": "Plane-wave PAW r²SCAN, at a cutoff of 570 eV, with no spin–orbit coupling, zero-point energy, tunnelling or entropy. The periodic cell has 128 sites and one defect, 8.5 Å from its images. Its size is fixed, as are the atoms at its second boundary, 14.5 Å away. The perfect crystal's cell has 128 sites, and meshes that are about as dense. A learned potential proposed the defect's forms and the hops between them, some of several atoms at once, within about 4.5 Å of the boundary. An optimiser of ours then relaxed on r²SCAN's forces the forms that might be lowest, and the forms and saddles of the lowest routes, aiming at 0.03 eV/Å, on 6 k-points and with a Gaussian smearing of 0.25 eV. Those runs had no spin. It passed by those of the host's hops that the potential, corrected by the case's DFT results, put about 0.3 eV or more under their route's top. Hops in which atoms pass from site to site in a ring round the cell, or that take an antisite about half its width from the rest of the defect, were left out. Each relaxed hop was traced from end to end, in steps that move no atom by more than about 1 Å, so a short one may have no points but its ends and its top. No frequencies were calculated. Each energy is a single point on 32 k-points, with a search for lower electronic states, extrapolated from a smearing of 0.15 eV. There the program solves a few k-points and interpolates to the rest, and the search's trials take a coarser mesh. The other methods are such single points on r²SCAN's deciding structures, on 32 k-points, scaled to their own volume of IrAl: PBEsol (330 eV, lengths × 0.9984) and RPBE (330 eV, lengths × 1.0128). Lengths, charges and moments are r²SCAN's. A route is a chain of hops that carries Ti on without end, at least partly along the named direction, and its migration barrier is its highest point over that defect's lowest form. A guest and its vacancy or extra atom travel together, within about half the cell's width, so routes on which they part are left out. Of the host's atoms only Al was sent from site to site, so forms and routes with antisites weren't sought, though any that turned up count. They could raise or lower the barrier. Each migration barrier counts from the lowest state in its own cell, so where the boundary binds the mover it can have a higher one than the crystal and still carry more.", "known_errors": "In random cases without a gap, a second search, twice as hard and on another potential, changed the easiest direction's value by 0.03 eV on average (2% of the mean value), and by over 0.1 eV in 4 of 32, and the other direction's by 0.02 eV on average (1% of the mean value), and by over 0.1 eV in 3 of 32. In tests, mostly of metals' grain boundaries, a new search in a cell of about twice the area changed the easiest direction's value by 0.15 eV on average (8% of the mean value), and by over 0.1 eV in 7 of 12, and the other direction's by 0.13 eV on average (6% of the mean value), and by over 0.1 eV in 3 of 11. One ordered boundary or interface at 0 K isn't a real one, which is more disordered and has many routes. Perfect IrAl is barely stable against vacancies, and in r²SCAN slightly unstable. ", "lab_check": "Too few measurements could be compared to pass or fail our migration barriers in conducting compounds. The mean error of r²SCAN was 1.56 eV for 3 loosely measured activation energies of guests in films of TiN (205% of their size, with all of ours too high). Such measurements disagree widely, and a film may have open gaps between its grains.", "clean_boundary": {"method": "r²SCAN", "crystal": "CsCl type", "sigma": 3, "disorientation_deg": 60.0, "energy_J_m2": 1.556, "excess_volume_A": 0.63, "work_of_separation_J_m2": 3.53, "roomiest_hole_radius_A": 2.11, "roomiest_hole_radius_in_the_bulk_A": 1.67, "repeat_in_coincidence_cells": 1, "found_by": "A search of 949 trials on interatomic potentials, ranked by the learned PET-MAD, varied the grains' slide, the boundary's number of atoms and its repeat, at the crystal's composition. r²SCAN relaxed the lowest candidates, and this is the lowest of those that ended soundly, or the simplest that ties with it."}, "in_the_perfect_crystal": [{"defect": "Ti in place of Al, with one Al vacancy", "searched": {"PET-MAD": {"starts": 20, "forms": 5, "paths": 4}, "r²SCAN": {"forms": 5, "paths": 1}}, "forms": [{"form": "A", "Ti": {"neighbours_A": {"Ir": [2.58, 2.6, 2.6, 2.6, 2.62, 2.62, 2.62, 2.64], "Al": [2.98, 2.98, 2.99, 3.03, 3.03, 3.03]}, "next_atom_beyond_those_A": 4.21, "Voronoi_volume_A3": 13.6, "from_the_nearest_Al_site_A": 0.04, "Bader_charge_e": 1.62}, "emptiest_Al_site_before_it_was_emptied": {"neighbours_A": {"Ir": [2.59, 2.59, 2.59, 2.59, 2.59, 2.59, 2.59, 2.59], "Al": [2.99, 2.99, 2.99, 2.99, 2.99, 2.99]}, "next_atom_beyond_those_A": 4.23, "Voronoi_volume_A3": 13.4}, "nearest_atom_to_that_site_now_A": 2.57, "Ti_to_that_A": 5.14, "over_the_lowest_form_eV": {"r²SCAN": 0.0}}, {"form": "B", "Ti": {"neighbours_A": {"Ir": [2.58, 2.58, 2.61, 2.61, 2.61, 2.61, 2.63, 2.63], "Al": [2.98, 2.99, 2.99, 2.99, 3.02, 3.02]}, "next_atom_beyond_those_A": 4.22, "Voronoi_volume_A3": 13.6, "from_the_nearest_Al_site_A": 0.03, "Bader_charge_e": 1.61}, "emptiest_Al_site_before_it_was_emptied": {"neighbours_A": {"Ir": [2.59, 2.59, 2.59, 2.59, 2.59, 2.59, 2.59, 2.59], "Al": [2.99, 2.99, 2.99, 2.99, 2.99, 2.99]}, "next_atom_beyond_those_A": 4.23, "Voronoi_volume_A3": 13.4}, "nearest_atom_to_that_site_now_A": 2.6, "Ti_to_that_A": 4.21, "over_the_lowest_form_eV": {"r²SCAN": 0.03}}, {"form": "C", "Ti": {"neighbours_A": {"Ir": [2.57, 2.57, 2.57, 2.57, 2.64, 2.64, 2.64, 2.65], "Al": [2.99, 2.99, 2.99, 2.99, 3.07]}, "next_atom_beyond_those_A": 4.15, "Voronoi_volume_A3": 13.9, "from_the_nearest_Al_site_A": 0.07, "Bader_charge_e": 1.6}, "emptiest_Al_site_before_it_was_emptied": {"neighbours_A": {"Ir": [2.59, 2.59, 2.59, 2.59, 2.59, 2.59, 2.59, 2.59], "Al": [2.99, 2.99, 2.99, 2.99, 2.99, 2.99]}, "next_atom_beyond_those_A": 4.23, "Voronoi_volume_A3": 13.4}, "nearest_atom_to_that_site_now_A": 2.59, "Ti_to_that_A": 2.93, "over_the_lowest_form_eV": {"r²SCAN": 0.05}}], "main_hops": [{"hop": 1, "between_forms": ["C", "C"], "atoms_that_move_A": [["Ti", 2.86]], "Ti_at_the_top": {"neighbours_A": {"Ir": [2.36, 2.36, 2.36, 2.36]}, "next_atom_beyond_those_A": 3.3, "Voronoi_volume_A3": 17.8, "Bader_charge_e": 1.53}, "top_over_its_two_ends_eV": {"r²SCAN": [3.62, 3.62]}, "top_over_the_lowest_form_eV": {"r²SCAN": 3.67}}], "lowest_route_in_any_direction": {"hops_in_a_repeat": 5, "repeat_A": 2.99, "highest_hop": 1, "migration_barrier_eV": {"r²SCAN": 3.67, "PBEsol": 3.59, "RPBE": 3.28}}}], "at_the_boundary": [{"defect": "Ti in place of Al, with one Al vacancy", "searched": {"PET-MAD": {"starts": 47, "forms": 28, "paths": 40}, "r²SCAN": {"forms": 6, "paths": 2}}, "forms": [{"form": "A", "Ti": {"height_A": 0.08, "neighbours_A": {"Ir": [2.73, 2.73, 2.74, 2.76, 2.79, 2.8, 2.88, 3.01], "Al": [3.12, 3.12, 3.15, 3.15, 3.16, 3.17]}, "next_atom_beyond_those_A": 4.22, "Voronoi_volume_A3": 17.4, "from_the_nearest_Al_site_A": 0.08, "Bader_charge_e": 1.63}, "emptiest_Al_site_before_it_was_emptied": {"height_A": 3.79, "neighbours_A": {"Ir": [2.5, 2.58, 2.58, 2.58, 2.59, 2.6, 2.6, 2.6], "Al": [2.98, 2.98, 2.98, 3.05, 3.05, 3.05]}, "next_atom_beyond_those_A": 4.22, "Voronoi_volume_A3": 13.3}, "nearest_atom_to_that_site_now_A": 2.43, "Ti_to_that_A": 4.43, "over_the_lowest_form_eV": {"r²SCAN": 0.0}}, {"form": "B", "Ti": {"height_A": 0.15, "neighbours_A": {"Ir": [2.66, 2.67, 2.67, 2.83, 2.83, 2.83, 2.84, 3.08], "Al": [3.06, 3.07, 3.07, 3.21, 3.21, 3.21]}, "next_atom_beyond_those_A": 4.23, "Voronoi_volume_A3": 17.2, "from_the_nearest_Al_site_A": 0.15, "Bader_charge_e": 1.64}, "emptiest_Al_site_before_it_was_emptied": {"height_A": 1.96, "neighbours_A": {"Ir": [2.53, 2.53, 2.53, 2.65, 2.65, 2.65, 2.7], "Al": [3.05, 3.05, 3.05, 3.13, 3.13, 3.13]}, "next_atom_beyond_those_A": 3.92, "Voronoi_volume_A3": 15.2}, "nearest_atom_to_that_site_now_A": 2.57, "Ti_to_that_A": 5.21, "over_the_lowest_form_eV": {"r²SCAN": 0.08}}, {"form": "C", "Ti": {"height_A": 0.06, "neighbours_A": {"Ir": [2.73, 2.75, 2.75, 2.77, 2.77, 2.78, 2.87, 3.01], "Al": [3.11, 3.12, 3.15, 3.16, 3.16]}, "next_atom_beyond_those_A": 4.22, "Voronoi_volume_A3": 18.0, "from_the_nearest_Al_site_A": 0.06, "Bader_charge_e": 1.62}, "emptiest_Al_site_before_it_was_emptied": {"height_A": 1.96, "neighbours_A": {"Ir": [2.53, 2.53, 2.53, 2.65, 2.65, 2.65, 2.7], "Al": [3.05, 3.05, 3.05, 3.13, 3.13, 3.13]}, "next_atom_beyond_those_A": 3.92, "Voronoi_volume_A3": 15.2}, "nearest_atom_to_that_site_now_A": 2.58, "Ti_to_that_A": 3.1, "over_the_lowest_form_eV": {"r²SCAN": 0.28}}, {"form": "D", "Ti": {"height_A": 1.85, "neighbours_A": {"Ir": [2.55, 2.55, 2.56, 2.66, 2.71, 2.71, 2.78], "Al": [3.08, 3.08, 3.08, 3.08, 3.15]}, "next_atom_beyond_those_A": 3.78, "Voronoi_volume_A3": 16.5, "from_the_nearest_Al_site_A": 0.12, "Bader_charge_e": 1.61}, "emptiest_Al_site_before_it_was_emptied": {"height_A": 0.0, "neighbours_A": {"Ir": [2.76, 2.76, 2.76, 2.76, 2.76, 2.76, 2.97, 2.97], "Al": [3.13, 3.13, 3.13, 3.13, 3.13, 3.13]}, "next_atom_beyond_those_A": 4.23, "Voronoi_volume_A3": 17.4}, "nearest_atom_to_that_site_now_A": 2.79, "Ti_to_that_A": 3.03, "over_the_lowest_form_eV": {"r²SCAN": 0.65}}], "main_hops": [{"hop": 1, "between_forms": ["D", "C"], "atoms_that_move_A": [["Ti", 3.0]], "Ti_at_the_top": {"height_A": 0.45, "neighbours_A": {"Ir": [2.47, 2.47, 2.71, 2.71, 2.79], "Al": [2.77, 3.14, 3.14]}, "next_atom_beyond_those_A": 3.55, "Voronoi_volume_A3": 20.0, "Bader_charge_e": 1.56}, "top_over_its_two_ends_eV": {"r²SCAN": [1.14, 1.51]}, "top_over_the_lowest_form_eV": {"r²SCAN": 1.8}}], "lowest_route_along_[1-10]": {"hops_in_a_repeat": 8, "repeat_A": {"[1-10]": 2.12, "[11-2]": 3.67}, "highest_hop": 1, "migration_barrier_eV": {"r²SCAN": 1.8, "PBEsol": 1.82, "RPBE": 1.61}}, "lowest_route_along_[11-2]": {"hops_in_a_repeat": 8, "repeat_A": {"[1-10]": 2.12, "[11-2]": 3.67}, "highest_hop": 1, "migration_barrier_eV": {"r²SCAN": 1.8, "PBEsol": 1.82, "RPBE": 1.61}}}], "result": {"in the perfect crystal": {"migration_barrier_eV": {"r²SCAN": 3.67, "PBEsol": 3.59, "RPBE": 3.28}}, "along [1-10]": {"migration_barrier_eV": {"r²SCAN": 1.8, "PBEsol": 1.82, "RPBE": 1.61}}, "along [11-2]": {"migration_barrier_eV": {"r²SCAN": 1.8, "PBEsol": 1.82, "RPBE": 1.61}}, "easiest_top_over_the_lowest_state_in_the_perfect_crystal_eV": {"r²SCAN": 2.67, "PBEsol": 2.66, "RPBE": 2.38}, "easiest_direction_less_the_perfect_crystal_eV": {"r²SCAN": -1.88, "PBEsol": -1.76, "RPBE": -1.67}, "with_the_segregation_energy_counted": {"about": "That difference plus the segregation energy is the change in the activation energy of the flux that this defect carries, while it's dilute and in equilibrium with the perfect crystal. A strongly bound one soon fills its sites, and then gains less. Another defect may carry more."}, "log10_rates": {"about": "The common logarithm of (kT/h) exp(−E/kT), per second, with that migration barrier as E. The prefactor is assumed, and entropies and correlation are left out, so it may be off by a few powers of ten. It's for a defect that is already there.", "at_100_C": {"easiest direction": {"r²SCAN": -11.4, "PBEsol": -11.7, "RPBE": -8.9, "spread": 2.8}, "perfect crystal": {"r²SCAN": -36.7, "PBEsol": -35.6, "RPBE": -31.4, "spread": 5.3}}, "at_400_C": {"easiest direction": {"r²SCAN": -0.3, "PBEsol": -0.5, "RPBE": 1.1, "spread": 1.6}, "perfect crystal": {"r²SCAN": -14.3, "PBEsol": -13.7, "RPBE": -11.4, "spread": 2.9}}}}, "structures": {"of": "Ti in place of Al, with one Al vacancy, at the boundary, relaxed in r²SCAN", "cell_A": [[8.4672, 0.0, 0.0], [4.2336, 7.3328, 0.0], [0.0, 0.0, 28.9184]], "boundary_at_z_A": 14.46, "symbols": "Ir Ir Ir Ir Ir Ir Ir Ir Al Al Al Al Al Al Al Al Al Al Al Al Ir Ir Ir Ir Ir Ir Ir Ir Ir Ir Ir Ir Ir Ir Ir Ir Ir Ir Ir Ir Ir Ir Ir Ir Ir Ir Ir Ir Ir Ir Ir Ir Ir Ir Ir Ir Ir Ir Ir Ir Ir Ir Ir Ir Ir Ir Ir Ir Ir Ir Ir Ir Ir Ir Ir Ir Al Al Al Al Al Al Al Al Al Al Al Al Al Al Al Al Al Al Al Al Al Al Al Al Al Al Al Al Al Al Al Al Al Al Al Al Al Al Al Al Al Al Al Al Al Al Al Al Al Al Ti", "lowest_form_A": [[3.18, 3.06, 1.29], [3.18, 3.06, 27.63], [5.29, 6.72, 1.29], [5.29, 6.72, 27.63], [7.41, 3.06, 1.29], [7.41, 3.06, 27.63], [9.53, 6.72, 1.29], [9.53, 6.72, 27.63], [3.18, 0.61, 0.0], [1.06, 1.83, 1.96], [1.06, 1.83, 26.96], [5.29, 4.28, 0.0], [3.18, 5.5, 1.96], [3.18, 5.5, 26.96], [7.41, 0.61, 0.0], [5.29, 1.83, 1.96], [5.29, 1.83, 26.96], [9.53, 4.28, 0.0], [7.41, 5.5, 1.96], [7.41, 5.5, 26.96], [3.18, 0.61, 2.98], [1.06, 1.84, 4.66], [3.18, 3.06, 6.37], [3.18, 0.61, 8.08], [1.06, 1.84, 9.8], [3.18, 3.06, 11.5], [3.18, 0.62, 13.1], [3.18, 0.6, 15.67], [3.18, 3.05, 17.39], [1.06, 1.83, 19.1], [3.18, 0.61, 20.82], [3.18, 3.06, 22.53], [1.06, 1.83, 24.25], [3.18, 0.61, 25.94], [5.29, 4.28, 2.97], [3.18, 5.5, 4.65], [5.29, 6.72, 6.37], [5.29, 4.29, 8.07], [3.18, 5.5, 9.77], [5.3, 6.73, 11.51], [5.3, 4.27, 13.17], [5.29, 4.28, 15.73], [5.3, 6.72, 17.41], [3.18, 5.5, 19.1], [5.29, 4.28, 20.82], [5.29, 6.72, 22.53], [3.18, 5.5, 24.25], [5.29, 4.28, 25.94], [7.41, 0.61, 2.97], [5.29, 1.84, 4.66], [7.41, 3.06, 6.38], [7.41, 0.61, 8.07], [5.3, 1.84, 9.8], [7.41, 3.06, 11.53], [7.41, 0.63, 13.19], [7.41, 0.61, 15.72], [7.41, 3.05, 17.41], [5.29, 1.83, 19.1], [7.41, 0.61, 20.82], [7.41, 3.05, 22.53], [5.29, 1.83, 24.25], [7.41, 0.61, 25.94], [9.52, 4.28, 2.97], [7.41, 5.5, 4.66], [9.53, 6.72, 6.37], [9.53, 4.29, 8.07], [7.41, 5.5, 9.8], [9.52, 6.73, 11.51], [9.53, 4.28, 13.17], [9.53, 4.28, 15.73], [9.53, 6.72, 17.41], [7.41, 5.5, 19.1], [9.53, 4.28, 20.82], [9.53, 6.72, 22.53], [7.41, 5.5, 24.25], [9.53, 4.28, 25.94], [3.18, 3.06, 3.79], [3.18, 0.61, 5.53], [1.06, 1.83, 7.25], [3.18, 3.01, 8.99], [1.09, 1.83, 12.41], [1.07, 1.83, 16.39], [3.18, 0.61, 18.21], [3.18, 3.05, 19.93], [1.06, 1.83, 21.67], [3.18, 0.61, 23.42], [3.18, 3.06, 25.13], [5.29, 6.72, 3.79], [5.3, 4.28, 5.5], [3.18, 5.5, 7.23], [5.33, 6.75, 9.0], [5.29, 4.29, 10.66], [3.18, 5.5, 12.41], [5.32, 6.71, 14.39], [3.18, 5.5, 16.39], [5.29, 4.27, 18.23], [5.3, 6.72, 19.93], [3.18, 5.5, 21.68], [5.29, 4.28, 23.42], [5.29, 6.72, 25.13], [7.41, 3.06, 3.8], [7.41, 0.61, 5.5], [5.29, 1.83, 7.25], [7.41, 3.06, 9.0], [7.41, 0.61, 10.66], [5.27, 1.83, 12.41], [7.42, 3.08, 14.41], [5.29, 1.83, 16.39], [7.41, 0.61, 18.22], [7.41, 3.05, 19.93], [5.29, 1.83, 21.68], [7.41, 0.61, 23.42], [7.41, 3.06, 25.13], [9.52, 6.72, 3.79], [9.53, 4.28, 5.5], [7.41, 5.51, 7.25], [9.49, 6.75, 9.0], [9.53, 4.29, 10.66], [7.41, 5.53, 12.4], [9.52, 6.71, 14.4], [7.41, 5.5, 16.41], [9.53, 4.27, 18.23], [9.53, 6.72, 19.93], [7.41, 5.5, 21.68], [9.53, 4.28, 23.42], [9.53, 6.72, 25.13], [3.18, 3.04, 14.38]], "top_of_the_easiest_route_A": [[3.18, 3.06, 1.29], [3.18, 3.06, 27.63], [5.29, 6.72, 1.29], [5.29, 6.72, 27.63], [7.41, 3.06, 1.29], [7.41, 3.06, 27.63], [9.53, 6.72, 1.29], [9.53, 6.72, 27.63], [3.18, 0.61, 0.0], [1.06, 1.83, 1.96], [1.06, 1.83, 26.96], [5.29, 4.28, 0.0], [3.18, 5.5, 1.96], [3.18, 5.5, 26.96], [7.41, 0.61, 0.0], [5.29, 1.83, 1.96], [5.29, 1.83, 26.96], [9.53, 4.28, 0.0], [7.41, 5.5, 1.96], [7.41, 5.5, 26.96], [3.18, 0.61, 2.97], [1.06, 1.83, 4.66], [3.18, 3.06, 6.38], [3.18, 0.61, 8.07], [1.06, 1.84, 9.8], [3.16, 3.05, 11.57], [3.29, 0.46, 13.14], [3.1, 0.6, 15.74], [3.18, 3.06, 17.42], [1.06, 1.83, 19.14], [3.18, 0.61, 20.84], [3.18, 3.06, 22.54], [1.06, 1.83, 24.26], [3.18, 0.61, 25.95], [5.29, 4.28, 2.97], [3.18, 5.5, 4.66], [5.3, 6.73, 6.38], [5.3, 4.28, 8.08], [3.18, 5.49, 9.79], [5.29, 6.72, 11.49], [5.28, 4.27, 13.23], [5.32, 4.3, 15.72], [5.28, 6.71, 17.44], [3.17, 5.5, 19.12], [5.29, 4.28, 20.84], [5.29, 6.72, 22.54], [3.18, 5.5, 24.26], [5.29, 4.28, 25.95], [7.41, 0.61, 2.97], [5.29, 1.84, 4.66], [7.41, 3.06, 6.38], [7.41, 0.61, 8.08], [5.29, 1.85, 9.79], [7.4, 3.05, 11.49], [7.46, 0.64, 13.17], [7.43, 0.62, 15.73], [7.39, 3.05, 17.44], [5.29, 1.83, 19.12], [7.41, 0.61, 20.84], [7.41, 3.06, 22.54], [5.29, 1.83, 24.26], [7.41, 0.61, 25.95], [9.53, 4.28, 2.97], [7.41, 5.5, 4.66], [9.53, 6.72, 6.37], [9.53, 4.28, 8.07], [7.42, 5.51, 9.78], [9.57, 6.75, 11.42], [9.45, 4.45, 13.14], [9.48, 4.22, 15.74], [9.53, 6.73, 17.39], [7.41, 5.5, 19.11], [9.52, 4.28, 20.84], [9.52, 6.72, 22.54], [7.41, 5.5, 24.26], [9.53, 4.28, 25.95], [3.18, 3.06, 3.79], [3.18, 0.61, 5.49], [1.06, 1.84, 7.26], [3.17, 3.05, 9.0], [3.16, 0.63, 10.67], [1.04, 1.82, 16.55], [3.18, 0.61, 18.24], [3.18, 3.06, 19.94], [1.06, 1.83, 21.7], [3.18, 0.61, 23.42], [3.18, 3.06, 25.13], [5.29, 6.72, 3.79], [5.29, 4.28, 5.5], [3.18, 5.5, 7.23], [5.3, 6.72, 8.98], [5.29, 4.28, 10.7], [3.18, 5.51, 12.5], [5.3, 6.73, 14.39], [3.16, 5.47, 16.36], [5.28, 4.27, 18.24], [5.29, 6.72, 19.95], [3.17, 5.5, 21.68], [5.29, 4.28, 23.43], [5.29, 6.72, 25.13], [7.41, 3.06, 3.79], [7.41, 0.61, 5.49], [5.3, 1.84, 7.23], [7.41, 3.06, 8.98], [7.44, 0.63, 10.68], [5.3, 1.83, 12.5], [7.42, 3.06, 14.39], [5.26, 1.84, 16.36], [7.4, 0.61, 18.24], [7.4, 3.06, 19.95], [5.29, 1.83, 21.68], [7.41, 0.61, 23.43], [7.41, 3.06, 25.13], [9.53, 6.72, 3.78], [9.53, 4.28, 5.49], [7.41, 5.5, 7.23], [9.53, 6.73, 8.95], [9.53, 4.25, 10.67], [7.32, 5.45, 12.41], [9.54, 6.73, 14.46], [7.4, 5.5, 16.39], [9.53, 4.28, 18.24], [9.52, 6.72, 19.93], [7.41, 5.5, 21.68], [9.53, 4.28, 23.42], [9.53, 6.72, 25.13], [1.98, 2.37, 14.0]]}, "run_times": ["search for forms and paths on the learned potential PET-MAD (127 atoms): 647 s on 16 vCPUs (Intel Xeon).", "force constants on the learned potential PET-MAD, from which DFT's optimiser starts, 4 runs (127 atoms): 44 to 62 s each on 8 vCPUs (AMD EPYC, Intel Xeon).", "r²SCAN relaxations of forms, paths and saddles in the DFT code, 4 runs (127 atoms): 21 to 56 s each on one H100.", "search for forms and paths on the learned potential PET-MAD, 7 runs (127 atoms): 3 to 141 s each on 8 vCPUs (AMD EPYC, Intel Xeon).", "r²SCAN single point, with a search for lower electronic states, in the DFT code, 9 runs (127 atoms): 37 to 67 s each on one H100.", "PBEsol stresses of the perfect crystal, for its lattice, in the DFT code (2 atoms): 8 s on 16 vCPUs (AMD EPYC).", "PBEsol single point, with a search for lower electronic states, in the DFT code, 5 runs (127 atoms): 17 to 18 s each on one H100.", "RPBE stresses of the perfect crystal, for its lattice, in the DFT code (2 atoms): 8 s on 16 vCPUs (AMD EPYC).", "RPBE single point, with a search for lower electronic states, in the DFT code, 5 runs (127 atoms): 18 to 23 s each on one H100.", "r²SCAN single point, with a search for lower electronic states, in the DFT code (128 atoms): 44 s on one H200.", "PBEsol single point, with a search for lower electronic states, in the DFT code (128 atoms): 16 s on one H200.", "RPBE single point, with a search for lower electronic states, in the DFT code (128 atoms): 17 s on one H200.", "r²SCAN relaxations of forms, paths and saddles in the DFT code, 5 runs (127 atoms): 288 to 1,430 s each on 8 vCPUs (AMD EPYC 9755, Intel Xeon 6975P-C, Intel Xeon Platinum 8488C).", "r²SCAN single point, with a search for lower electronic states, in the DFT code (128 atoms): 322 s on 16 vCPUs (AMD EPYC).", "PBEsol single point, with a search for lower electronic states, in the DFT code (128 atoms): 93 s on 16 vCPUs (AMD EPYC).", "RPBE single point, with a search for lower electronic states, in the DFT code (128 atoms): 83 s on 16 vCPUs (AMD EPYC)."]}